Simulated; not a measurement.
{"formula": "Nb15Ru", "space_group": "Pm-3m", "property": "Bader charges", "method": {"name": "r²SCAN, with Bader's analysis of the density", "program": "our DFT code", "known_error": "In our tests on over 100 crystals, our DFT code's and VASP's mean charges of an element differed by 0.01 e in the median, and by about 0.3 e at most, in perchlorates, where our DFT code's match a calculation with all the electrons."}, "notes": ["Sites are numbered by element in the order of the structure's list, and are given only where an element's atoms differ by 0.05 e or more.", "A Bader charge is not an oxidation state: in a salt it's usually smaller, and in an alloy it also counts how the atoms share the space.", "Our own script averages the atoms' charges, and gives any maximum of the density on a bond between two like atoms of a non-metal or metalloid to those atoms.", "Electrons between the atoms, as in an electride, count as an atom's unless the density has a maximum there."], "structure": {"cell": {"a": 6.563}, "sites": [["Nb", "1a", 0, 0, 0], ["Nb", "3c", 0, 0.5, 0.5], ["Nb", "3d", 0.5, 0, 0], ["Nb", "8g", 0.2534, 0.2534, 0.2534], ["Ru", "1b", 0.5, 0.5, 0.5]], "relaxed_in": "r²SCAN", "starting_structure": "a guess, made by putting other elements into another crystal's structure, and relaxing or resizing it with learned potentials"}, "values": {"mean_charges_e": {"Nb": 0.1, "Ru": -1.45}, "charges_of_unlike_sites_e": {"Nb1": -0.05, "Nb2": 0.05, "Nb3": 0.03, "Nb4": 0.15}, "mean_basin_volumes_Å3": {"Nb": 17.5, "Ru": 20.9}}, "ground_state": {"method": "r²SCAN", "program": "our DFT code", "energy_above_hull_meV_per_atom": 3, "magnetic_order": "none"}, "run_times": {"this_property": ["Our DFT code, r²SCAN single point with Bader charges (16 atoms, 686 k-points): 54 s on 4 vCPUs (AMD EPYC)."]}}